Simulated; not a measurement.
{"series": "Adsorption of the fluoromethanes on Si(111), with one H on each top Si atom", "what_changes": "the number of F", "about": "These values are gathered from the members' own records, and the series may have further members that aren't given here. A pair of members is compared in the methods that have both. The methods disagree on it if two put it in opposite orders, each by more than any stated margin, and it's otherwise too close to tell if one is within that margin. Signs are counted likewise. A percentage is null where the mean size is within the margin. Agreement between methods doesn't show that they're right.", "quantities": [{"quantity": "adsorption energy, in eV", "methods_and_checks": ["Plane-wave PAW DFT, with one adsorbate in a periodic slab's cell. A learned potential proposed the poses, r²SCAN+rVV10 relaxed the best, and the other functionals took its lowest structure, which they relaxed again on metals and left as it was elsewhere, so another form may be lower in them. Each value is for the lowest structure found in which the adsorbate stays whole, counted from the clean slab and the free adsorbate, and is negative for binding. A member that reacted in every start, or in effect in its lowest structure, is missing. Reactions weren't searched for and no barrier was calculated, so a member with no remark on a lower product may be only metastable too. Members can also differ in their cell, as each one's coverage shows, and unlike surfaces in their slab's thickness and in how fully they're ended."], "members": [{"member": "CH4", "note": "0.9 per nm²; no bond to the surface; its class is unchecked against measurements", "r²SCAN+rVV10": -0.08, "rev-vdW-DF2": -0.09, "RPBE-D3": -0.1, "HSE06-D3": -0.12, "ωB97M-V": -0.11}, {"member": "CH3F", "note": "0.9 per nm²; no bond to the surface; its class is unchecked against measurements", "r²SCAN+rVV10": -0.15, "rev-vdW-DF2": -0.13, "RPBE-D3": -0.12, "HSE06-D3": -0.14, "ωB97M-V": -0.17}, {"member": "CH2F2", "note": "0.9 per nm²; no bond to the surface; its class is unchecked against measurements", "r²SCAN+rVV10": -0.14, "rev-vdW-DF2": -0.13, "RPBE-D3": -0.12, "HSE06-D3": -0.14, "ωB97M-V": -0.16}, {"member": "CHF3", "note": "0.9 per nm²; no bond to the surface; its class is unchecked against measurements", "r²SCAN+rVV10": -0.14, "rev-vdW-DF2": -0.12, "RPBE-D3": -0.12, "HSE06-D3": -0.14, "ωB97M-V": -0.15}, {"member": "CF4", "note": "0.9 per nm²; no bond to the surface; its class is unchecked against measurements", "r²SCAN+rVV10": -0.13, "rev-vdW-DF2": -0.11, "RPBE-D3": -0.09, "HSE06-D3": -0.11, "ωB97M-V": -0.14}], "agreement": {"margin": 0.05, "all methods": {"on_each_member's_sign": {"agree": 5, "disagree": 0}, "on_each_pair's_order": {"agree": 0, "disagree": 0, "too_close_to_tell": 10}}, "rev-vdW-DF2 against r²SCAN+rVV10": {"on_each_member's_sign": {"agree": 5, "disagree": 0}, "on_each_pair's_order": {"agree": 0, "disagree": 0, "too_close_to_tell": 10}, "mean_difference": 0.012, "mean_absolute_difference_as_percent_of_the_mean_size": 12.5, "mean_absolute_difference_in_changes_between_members_as_percent_of_their_mean_size": null}, "RPBE-D3 against r²SCAN+rVV10": {"on_each_member's_sign": {"agree": 5, "disagree": 0}, "on_each_pair's_order": {"agree": 0, "disagree": 0, "too_close_to_tell": 10}, "mean_difference": 0.018, "mean_absolute_difference_as_percent_of_the_mean_size": 20.3, "mean_absolute_difference_in_changes_between_members_as_percent_of_their_mean_size": null}, "HSE06-D3 against r²SCAN+rVV10": {"on_each_member's_sign": {"agree": 5, "disagree": 0}, "on_each_pair's_order": {"agree": 0, "disagree": 0, "too_close_to_tell": 10}, "mean_difference": -0.002, "mean_absolute_difference_as_percent_of_the_mean_size": 10.9, "mean_absolute_difference_in_changes_between_members_as_percent_of_their_mean_size": null}, "ωB97M-V against r²SCAN+rVV10": {"on_each_member's_sign": {"agree": 5, "disagree": 0}, "on_each_pair's_order": {"agree": 1, "disagree": 0, "too_close_to_tell": 9}, "mean_difference": -0.018, "mean_absolute_difference_as_percent_of_the_mean_size": 14.1, "mean_absolute_difference_in_changes_between_members_as_percent_of_their_mean_size": null}}}]}